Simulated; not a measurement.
{"material": "Fd-3m YPt₂(110) on I4/mmm Rb₂CaH₄(001)", "family": "metals on semiconductors and insulators", "design": {"substrate": "Rb2CaH4", "film": "YPt2", "fit": 1}, "method": "One abrupt interface between two stoichiometric slabs in vacuum, at 0 K, with the film strained to the substrate. Indices are on the axes of each space group's standard setting. Each crystal was relaxed beforehand in r²SCAN+rVV10 in VASP. The learned potential PET-MAD ranked its faces and endings, and with D3 chose the arrangement, and but for magnetic metals and some other magnets set the film's thinning and inner displacements and each slab's far face, which DFT holds as they are. r²SCAN+rVV10 in our DFT code (PAW, 480 eV, dipole correction) relaxed up to 6 Å on each side of the interface, and the same atoms of each slab alone, for up to three pairs of endings. The values are those of the pair with the highest work of separation less the cost of its two cuts, which is the potential's less what the bare slabs gain in DFT. Band edges are those of the unstrained bulk crystals in HSE06, plus any spin–orbit shift from r²SCAN in VASP, lined up by the atoms' potentials in each slab's middle, and followed to the interface along any field there.", "check_against_measurements": {"summary": "The barriers were compared with published measurements on 249 pairs, whatever face was measured and with a pair's two barriers related by its measured gap, and were 0.45 eV off for electrons and 0.53 for holes (root mean square), with the largest misses on wide gaps. Their differences between two substrates under one metal beat predicting none, though for electrons only narrowly without the gaps of over 5 eV, but those between two metals on one substrate didn't: they were 0.44 eV off against 0.38, though 70% of those measured at 0.2 eV or more had the right sign. The works were compared with those of 62 pairs, mostly from liquid drops on ceramics or glass and then raised by 28% (the median by which the solid metals' calculated surface energies exceed their liquids' measured surface tensions), and were 0.76 J/m² too high on average, most of all on nitrides, SiC and diamond, and their differences were worse than predicting none (1.04 against 0.54 J/m²). The dipole is unchecked. Where two metals' barriers were calculated to differ by 0.65 eV or more, the measured difference was typically a third of that, so a ranking of metals is the calculation's, and may not hold in real contacts. The 25 electron barriers that were calculated at 0.6 eV or less, with 1.5 eV or more for holes, were 0.5 eV too low on average. About a fifth of the library was added after this comparison: most of its magnets, ordered alloys and semimetals, every crystal of over 24 atoms, and those with Pr, Nd or a noble gas. Eleven electron barriers with those metals, seven of them Cr's, were then 0.77 eV off, or 0.43 without Cr on BN, which was 2.2 eV too low. Three more were stopped unfinished.", "properties": {"electron barrier": {"bar": "missed, with an error in a change of substrate of 0.63 eV, against a bar of 0.40 and 1.31 for predicting no change", "least_change_taken_as_resolved": "0.65 eV"}, "hole barrier": {"bar": "missed, with an error in a change of substrate of 0.80 eV, against a bar of 0.40 and 1.71 for predicting no change", "least_change_taken_as_resolved": "0.8 eV"}}, "failed": {"a barrier's change between two metals on one substrate": "an error of 0.44 eV, against a bar of 0.40 and 0.38 for predicting no change", "work of separation": "an error in a change of 1.04 J/m², against a bar of 0.45 and 0.54 for predicting no change"}}, "known_limit": "Against measurements of liquid metals on crystals with a gap, this method's works of separation did worse than predicting no change. They are those of ideal, clean faces, and can be many times the measured ones, above all on diamond, SiC and nitrides. Our DFT code often warns that a k-mesh, which is shifted off Γ, lacks the crystal's symmetry. For 107 bulk crystals with that warning, the HSE06 gaps were within 0.1 eV of VASP's. Its effect on the slabs is untested.", "warnings": ["Nothing tests how far the two crystals would react in time, or whether this interface could be grown. Other faces, endings or oxygen contents can give very different values."], "substrate": {"formula": "Rb2CaH4", "space_group": "I4/mmm", "lattice_lengths_A": [4.459, 4.459, 14.713], "face": "(001)", "cells_in_the_ending": 1, "outer_planes_before_relaxing": "RbH, CaH₂ at 2.3 Å", "on_the_relaxed_bare_face": "each element's outermost atom lies at a depth of 0.0 Å for H, 0.1 Å for Rb and 2.3 Å for Ca", "hse06_gap_eV": 4.43, "r2scan_rvv10_gap_without_spin_orbit_coupling_eV": 3.72, "spin_orbit_coupling_included": true, "bare_ionisation_energy_eV": 4.65, "bare_electron_affinity_eV": 0.22}, "film": {"formula": "YPt2", "space_group": "Fd-3m", "lattice_lengths_A": [7.633, 7.633, 7.633], "face": "(110)", "cells_in_the_ending": 1, "outer_planes_before_relaxing": "Pt₂, Y₂Pt₂ at 1.3 Å, Pt₂ at 2.7 Å", "on_the_relaxed_bare_face": "each element's outermost atom lies at a depth of 0.0 Å for Pt and 1.1 Å for Y", "note": "The lattice lengths are the unstrained crystal's, and the bare levels the strained film's.", "bare_work_function_eV": 4.54}, "fit": "3 cells of YPt₂(110) on 6 of Rb₂CaH₄(001), with [1-1-2] along [010], in 119.3 Å² and 216 atoms; the film is strained by +1.2% and −4.6% in the plane and +2.1% along its normal", "values": {"electron_barrier_eV": 0.97, "hole_barrier_eV": 3.45, "work_of_separation_J_per_m2": 1.31, "shortest_distance_across_A": 1.68, "interface_dipole_eV": 3.35}, "standard_errors": {}, "definitions": {"electron_barrier_eV": "The substrate's conduction edge less the Fermi level.", "hole_barrier_eV": "The Fermi level less the substrate's valence edge.", "work_of_separation_J_per_m2": "The energy to part the interface into two relaxed slabs, with the film still strained.", "shortest_distance_across_A": "The shortest distance between an atom of the substrate and one of the film.", "interface_dipole_eV": "How far joining raises the film's levels against the substrate's, from where a common vacuum level puts them."}, "search": ["the learned potential PET-MAD, with D3's dispersion, relaxed 30 placings of 3 pairs of endings, and has a work of separation of 1.56 J/m² for this one", "Rb₂CaH₄ ends, before relaxing and in one cell of its face, in RbH, CaH₂ at 2.3 Å", "YPt₂ ends, before relaxing and in one cell of its face, in Pt₂, Y₂Pt₂ at 1.3 Å, Pt₂ at 2.7 Å"], "other_endings": ["in the same DFT with YPt₂ ending in Pt, Y₂Pt₂ at 1.3 Å, Pt₂ at 2.7 Å (the cut goes through a plane of Pt₂, and leaves it partly filled, with Pt), which ranks 0.37 J/m² behind: electron barrier 1.20 eV, hole barrier 3.23 eV, dipole +2.68 eV and work of separation 0.84 J/m², with a bare work function of 4.10 eV for YPt₂ and Pt–H nearest across (its joined cell's furthest atom, of H, moved 1.26 Å; less sure, for a rearranged joined cell)", "in the same DFT with YPt₂ ending in Y₂Pt₂, Pt₂ at 1.3 Å, Y₂Pt₂ at 2.7 Å, which ranks 0.50 J/m² behind: electron barrier 1.06 eV, hole barrier 3.36 eV, dipole +1.93 eV and work of separation 0.80 J/m², with a bare work function of 3.21 eV for YPt₂ and Y–H nearest across (its joined cell's furthest atom, of H, moved 0.77 Å)"], "bonding": "shortest distance across 1.68 Å (Pt–H, the film's atom first); contacts within 1.17 times their covalent radii and 0.7 Å of both atoms' shortest: Pt–H 5.0 per nm² at 1.68–1.71 Å, Pt–Rb 4.2 per nm² at 3.37–3.67 Å, Y–Rb 4.2 per nm² at 3.45–3.93 Å", "structure": {"cell_A": [[8.918, 0.0, 0.0], [0.0, 13.377, 0.0], [0.0, 0.0, 48.0]], "symbols": "H Rb Ca H H Rb H H Rb Ca H H Rb H H Rb Ca H H Rb H H Rb Ca H H Rb H H Rb Ca H H Rb H H Rb Ca H H Rb H H Rb Ca H H Rb H H Rb Ca H H Rb H H Rb Ca H H Rb H H Rb Ca H H Rb H H Rb Ca H H Rb H H Rb Ca H H Rb H H Rb Ca H H Rb H H Rb Ca H H Rb H H Rb Ca H H Rb H H Rb Ca H H Rb H H Rb Ca H H Rb H H Rb Ca H H Rb H Y Y Pt Pt Pt Pt Y Y Pt Pt Pt Pt Y Y Pt Pt Pt Pt Y Y Pt Pt Pt Pt Y Y Pt Pt Pt Pt Y Y Pt Pt Pt Pt Y Y Pt Pt Pt Pt Y Y Pt Pt Pt Pt Y Y Pt Pt Pt Pt Y Y Pt Pt Pt Pt Y Y Pt Pt Pt Pt Y Y Pt Pt Pt Pt Y Y Pt Pt Pt Pt Y Y Pt Pt Pt Pt Y Y Pt Pt Pt Pt", "substrate_atoms": 126, "positions_from_the_learned_potential_A": [[0.0, 13.37, 7.35], [2.23, 2.22, 7.45], [4.46, 4.46, 9.65], [2.23, 4.46, 9.66], [4.46, 2.23, 9.67], [2.23, 2.23, 11.82], [4.46, 4.46, 11.94], [2.23, 2.23, 14.7], [0.0, 0.0, 14.82], [2.23, 2.23, 17.0], [4.46, 2.23, 17.0], [2.23, 4.46, 17.0], [4.46, 4.46, 19.18], [2.23, 2.23, 19.3], [0.0, 0.0, 22.05], [2.23, 2.23, 22.18], [8.9, 0.03, 24.29], [2.23, 0.01, 24.36], [8.87, 2.23, 24.34], [2.17, 1.98, 26.5], [3.44, 4.47, 26.72], [0.0, 4.45, 7.35], [2.23, 6.68, 7.45], [4.46, 8.92, 9.65], [2.23, 8.92, 9.66], [4.46, 6.69, 9.67], [2.23, 6.69, 11.82], [4.46, 8.92, 11.94], [2.23, 6.69, 14.7], [0.0, 4.46, 14.82], [2.23, 6.69, 17.0], [4.46, 6.69, 17.0], [2.23, 8.92, 17.0], [4.46, 8.92, 19.18], [2.23, 6.69, 19.3], [0.0, 4.46, 22.05], [2.23, 6.69, 22.18], [8.84, 4.43, 24.33], [2.14, 4.44, 24.18], [8.85, 6.69, 24.35], [2.21, 6.67, 25.99], [4.83, 9.16, 26.84], [0.0, 8.91, 7.35], [2.23, 11.14, 7.45], [4.46, 0.0, 9.65], [2.23, 0.0, 9.66], [4.46, 11.15, 9.67], [2.23, 11.15, 11.82], [4.46, 13.38, 11.94], [2.23, 11.15, 14.7], [0.0, 8.92, 14.82], [2.23, 11.15, 17.0], [4.46, 11.15, 17.0], [2.23, 13.38, 17.0], [4.46, 13.38, 19.18], [2.23, 11.15, 19.3], [0.0, 8.92, 22.05], [2.23, 11.15, 22.18], [0.1, 8.94, 24.31], [2.31, 8.93, 24.17], [0.08, 11.17, 24.37], [2.29, 11.42, 26.51], [4.88, 13.15, 26.7], [4.46, 13.37, 7.35], [6.69, 2.22, 7.45], [8.92, 4.46, 9.65], [6.69, 4.46, 9.66], [0.0, 2.23, 9.67], [6.69, 2.23, 11.82], [8.92, 4.46, 11.94], [6.69, 2.23, 14.7], [4.46, 0.0, 14.82], [6.69, 2.23, 17.0], [8.92, 2.23, 17.0], [6.69, 4.46, 17.0], [8.92, 4.46, 19.18], [6.69, 2.23, 19.3], [4.46, 0.0, 22.05], [6.69, 2.23, 22.18], [4.48, 13.36, 24.29], [6.69, 0.01, 24.25], [4.38, 2.22, 24.37], [6.46, 2.24, 26.35], [8.56, 4.25, 26.83], [4.46, 4.45, 7.35], [6.69, 6.68, 7.45], [8.92, 8.92, 9.65], [6.69, 8.92, 9.66], [0.0, 6.69, 9.67], [6.69, 6.69, 11.82], [8.92, 8.92, 11.94], [6.69, 6.69, 14.7], [4.46, 4.46, 14.82], [6.69, 6.69, 17.0], [8.92, 6.69, 17.0], [6.69, 8.92, 17.0], [8.92, 8.92, 19.18], [6.69, 6.69, 19.3], [4.46, 4.46, 22.05], [6.69, 6.69, 22.18], [4.36, 4.45, 24.31], [6.59, 4.44, 24.36], [4.52, 6.7, 24.36], [6.69, 6.7, 26.52], [1.07, 8.92, 26.73], [4.46, 8.91, 7.35], [6.69, 11.14, 7.45], [8.92, 0.0, 9.65], [6.69, 0.0, 9.66], [0.0, 11.15, 9.67], [6.69, 11.15, 11.82], [8.92, 13.38, 11.94], [6.69, 11.15, 14.7], [4.46, 8.92, 14.82], [6.69, 11.15, 17.0], [8.92, 11.15, 17.0], [6.69, 13.38, 17.0], [8.92, 13.38, 19.18], [6.69, 11.15, 19.3], [4.46, 8.92, 22.05], [6.69, 11.15, 22.18], [4.53, 8.95, 24.34], [6.78, 8.95, 24.36], [4.49, 11.16, 24.35], [6.92, 11.17, 26.33], [8.5, 0.24, 26.7], [6.77, 11.71, 40.6], [6.46, 1.87, 40.65], [5.16, 4.54, 40.26], [3.67, 2.31, 40.17], [8.59, 0.29, 39.74], [4.65, 13.29, 39.51], [5.19, 2.83, 37.77], [2.16, 1.63, 37.79], [6.74, 13.13, 37.9], [7.97, 2.17, 37.9], [4.51, 0.03, 36.54], [0.0, 0.05, 36.51], [6.74, 11.74, 35.16], [6.69, 1.68, 35.16], [5.23, 4.47, 35.16], [3.74, 2.25, 35.15], [0.03, 0.02, 33.78], [4.49, 0.01, 33.78], [5.23, 2.84, 32.45], [2.23, 1.65, 32.45], [6.72, 13.26, 32.39], [8.08, 2.2, 32.49], [4.47, 13.29, 31.03], [0.03, 0.13, 31.02], [6.75, 11.71, 29.7], [6.66, 1.7, 29.73], [5.35, 4.39, 29.63], [3.77, 2.23, 29.88], [8.71, 0.14, 28.37], [4.7, 13.26, 28.38], [0.82, 2.79, 40.6], [0.52, 6.33, 40.65], [8.13, 9.0, 40.26], [6.64, 6.77, 40.17], [2.64, 4.75, 39.74], [7.62, 4.37, 39.51], [8.16, 7.29, 37.77], [5.13, 6.09, 37.79], [0.79, 4.22, 37.9], [2.03, 6.63, 37.9], [7.48, 4.49, 36.54], [2.97, 4.51, 36.51], [0.8, 2.82, 35.16], [0.75, 6.14, 35.16], [8.2, 8.93, 35.16], [6.71, 6.71, 35.15], [3.0, 4.48, 33.78], [7.46, 4.47, 33.78], [8.2, 7.24, 32.44], [5.17, 6.15, 32.43], [0.8, 4.32, 32.4], [2.14, 6.66, 32.47], [7.51, 4.42, 31.04], [3.04, 4.59, 31.0], [0.9, 2.78, 29.69], [0.69, 6.23, 29.57], [8.08, 9.02, 29.62], [6.7, 6.71, 29.91], [3.02, 4.6, 28.36], [7.91, 4.33, 28.38], [3.8, 7.25, 40.6], [3.49, 10.79, 40.65], [2.18, 0.08, 40.26], [0.7, 11.23, 40.17], [5.62, 9.21, 39.74], [1.68, 8.83, 39.51], [2.22, 11.74, 37.77], [8.1, 10.55, 37.79], [3.77, 8.68, 37.9], [5.0, 11.09, 37.9], [1.54, 8.94, 36.54], [5.95, 8.97, 36.51], [3.77, 7.28, 35.16], [3.72, 10.6, 35.16], [2.26, 0.02, 35.16], [0.77, 11.16, 35.15], [5.97, 8.94, 33.78], [1.52, 8.93, 33.78], [2.23, 11.72, 32.46], [8.15, 10.55, 32.43], [3.72, 8.81, 32.39], [5.11, 11.12, 32.5], [1.46, 8.84, 31.01], [5.93, 9.02, 31.03], [3.8, 7.18, 29.56], [3.6, 10.63, 29.7], [2.25, 0.02, 29.64], [0.74, 11.18, 29.88], [5.5, 9.08, 28.38], [1.5, 8.8, 28.37]], "relaxed_positions_A": [[0.0, 13.37, 7.35], [2.23, 2.22, 7.45], [4.46, 4.46, 9.65], [2.23, 4.46, 9.66], [4.46, 2.23, 9.67], [2.23, 2.23, 11.82], [4.46, 4.46, 11.94], [2.23, 2.23, 14.7], [0.0, 0.0, 14.82], [2.23, 2.23, 17.0], [4.46, 2.23, 17.0], [2.23, 4.46, 17.0], [4.46, 4.46, 19.18], [2.23, 2.23, 19.3], [0.0, 0.0, 22.05], [2.23, 2.23, 22.18], [8.9, 0.03, 24.31], [2.23, 0.01, 24.33], [8.88, 2.23, 24.3], [2.2, 1.97, 26.54], [3.56, 4.46, 26.72], [0.0, 4.45, 7.35], [2.23, 6.68, 7.45], [4.46, 8.92, 9.65], [2.23, 8.92, 9.66], [4.46, 6.69, 9.67], [2.23, 6.69, 11.82], [4.46, 8.92, 11.94], [2.23, 6.69, 14.7], [0.0, 4.46, 14.82], [2.23, 6.69, 17.0], [4.46, 6.69, 17.0], [2.23, 8.92, 17.0], [4.46, 8.92, 19.18], [2.23, 6.69, 19.3], [0.0, 4.46, 22.05], [2.23, 6.69, 22.18], [8.84, 4.43, 24.37], [2.14, 4.45, 24.14], [8.85, 6.69, 24.33], [2.21, 6.67, 26.01], [4.96, 9.08, 26.79], [0.0, 8.91, 7.35], [2.23, 11.14, 7.45], [4.46, 0.0, 9.65], [2.23, 0.0, 9.66], [4.46, 11.15, 9.67], [2.23, 11.15, 11.82], [4.46, 13.38, 11.94], [2.23, 11.15, 14.7], [0.0, 8.92, 14.82], [2.23, 11.15, 17.0], [4.46, 11.15, 17.0], [2.23, 13.38, 17.0], [4.46, 13.38, 19.18], [2.23, 11.15, 19.3], [0.0, 8.92, 22.05], [2.23, 11.15, 22.18], [0.11, 8.94, 24.35], [2.31, 8.92, 24.14], [0.08, 11.17, 24.33], [2.26, 11.44, 26.55], [4.75, 13.23, 26.67], [4.46, 13.37, 7.35], [6.69, 2.22, 7.45], [8.92, 4.46, 9.65], [6.69, 4.46, 9.66], [0.0, 2.23, 9.67], [6.69, 2.23, 11.82], [8.92, 4.46, 11.94], [6.69, 2.23, 14.7], [4.46, 0.0, 14.82], [6.69, 2.23, 17.0], [8.92, 2.23, 17.0], [6.69, 4.46, 17.0], [8.92, 4.46, 19.18], [6.69, 2.23, 19.3], [4.46, 0.0, 22.05], [6.69, 2.23, 22.18], [4.48, 13.36, 24.31], [6.69, 0.0, 24.21], [4.39, 2.21, 24.33], [6.47, 2.21, 26.36], [8.44, 4.33, 26.79], [4.46, 4.45, 7.35], [6.69, 6.68, 7.45], [8.92, 8.92, 9.65], [6.69, 8.92, 9.66], [0.0, 6.69, 9.67], [6.69, 6.69, 11.82], [8.92, 8.92, 11.94], [6.69, 6.69, 14.7], [4.46, 4.46, 14.82], [6.69, 6.69, 17.0], [8.92, 6.69, 17.0], [6.69, 8.92, 17.0], [8.92, 8.92, 19.18], [6.69, 6.69, 19.3], [4.46, 4.46, 22.05], [6.69, 6.69, 22.18], [4.36, 4.44, 24.35], [6.6, 4.41, 24.31], [4.51, 6.69, 24.34], [6.69, 6.69, 26.51], [0.95, 8.92, 26.73], [4.46, 8.91, 7.35], [6.69, 11.14, 7.45], [8.92, 0.0, 9.65], [6.69, 0.0, 9.66], [0.0, 11.15, 9.67], [6.69, 11.15, 11.82], [8.92, 13.38, 11.94], [6.69, 11.15, 14.7], [4.46, 8.92, 14.82], [6.69, 11.15, 17.0], [8.92, 11.15, 17.0], [6.69, 13.38, 17.0], [8.92, 13.38, 19.18], [6.69, 11.15, 19.3], [4.46, 8.92, 22.05], [6.69, 11.15, 22.18], [4.53, 8.95, 24.38], [6.78, 8.97, 24.31], [4.49, 11.15, 24.31], [6.91, 11.19, 26.34], [8.64, 0.17, 26.67], [6.77, 11.72, 40.61], [6.46, 1.87, 40.66], [5.16, 4.54, 40.28], [3.67, 2.32, 40.19], [8.59, 0.3, 39.75], [4.65, 13.29, 39.53], [5.19, 2.83, 37.79], [2.16, 1.64, 37.81], [6.74, 13.14, 37.92], [7.97, 2.18, 37.92], [4.51, 0.03, 36.56], [0.0, 0.05, 36.53], [6.74, 11.74, 35.17], [6.69, 1.68, 35.17], [5.23, 4.48, 35.18], [3.74, 2.25, 35.17], [0.03, 0.03, 33.8], [4.49, 0.02, 33.8], [5.21, 2.85, 32.48], [2.25, 1.64, 32.47], [6.72, 13.25, 32.41], [8.08, 2.21, 32.48], [4.48, 13.3, 31.01], [0.02, 0.12, 31.01], [6.76, 11.7, 29.75], [6.65, 1.69, 29.78], [5.36, 4.38, 29.66], [3.76, 2.24, 29.86], [8.7, 0.15, 28.36], [4.71, 13.25, 28.37], [0.82, 2.8, 40.61], [0.52, 6.33, 40.66], [8.13, 9.0, 40.28], [6.65, 6.78, 40.19], [2.65, 4.76, 39.75], [7.62, 4.37, 39.53], [8.17, 7.29, 37.79], [5.13, 6.1, 37.81], [0.79, 4.22, 37.92], [2.03, 6.64, 37.92], [7.49, 4.49, 36.56], [2.98, 4.51, 36.53], [0.8, 2.82, 35.17], [0.75, 6.14, 35.17], [8.2, 8.94, 35.18], [6.72, 6.71, 35.17], [3.0, 4.49, 33.8], [7.46, 4.48, 33.8], [8.19, 7.24, 32.45], [5.18, 6.14, 32.44], [0.81, 4.3, 32.41], [2.13, 6.66, 32.47], [7.52, 4.43, 31.04], [3.04, 4.59, 31.0], [0.89, 2.79, 29.73], [0.69, 6.23, 29.6], [8.08, 9.03, 29.63], [6.71, 6.71, 29.88], [3.03, 4.6, 28.35], [7.92, 4.35, 28.38], [3.8, 7.26, 40.61], [3.49, 10.79, 40.66], [2.19, 0.08, 40.28], [0.7, 11.23, 40.19], [5.62, 9.22, 39.75], [1.68, 8.83, 39.53], [2.22, 11.75, 37.79], [8.1, 10.56, 37.81], [3.77, 8.68, 37.92], [5.0, 11.09, 37.92], [1.54, 8.95, 36.56], [5.95, 8.97, 36.53], [3.77, 7.28, 35.17], [3.72, 10.6, 35.17], [2.26, 0.02, 35.18], [0.77, 11.17, 35.17], [5.97, 8.95, 33.8], [1.52, 8.94, 33.8], [2.21, 11.73, 32.48], [8.16, 10.54, 32.46], [3.72, 8.8, 32.4], [5.1, 11.12, 32.49], [1.46, 8.83, 31.01], [5.92, 9.01, 31.03], [3.8, 7.18, 29.59], [3.61, 10.61, 29.75], [2.25, 0.02, 29.65], [0.75, 11.18, 29.86], [5.5, 9.05, 28.38], [1.49, 8.79, 28.35]], "largest_force_eV_per_A": 0.05}, "run_times": ["structure search with the learned potential PET-MAD and D3 (216 atoms): 461 s on 16 vCPUs (AMD EPYC).", "r²SCAN+rVV10 potentials and edges of a bulk crystal in our DFT code (7 atoms): 9 s on 16 vCPUs (AMD EPYC).", "HSE06 band edges of a bulk crystal in our DFT code (7 atoms): 9 s on 16 vCPUs (Intel Xeon).", "r²SCAN+rVV10 relaxation of a slab in our DFT code, 7 runs (90 to 216 atoms): 59 to 935 s each on 16 vCPUs (Intel Xeon).", "r²SCAN+rVV10 single point of a slab in our DFT code, 3 runs (216 atoms): 417 to 538 s each on 60 vCPUs (AMD EPYC, Intel Xeon).", "r²SCAN+rVV10 single point of a slab in our DFT code, 4 runs (90 to 126 atoms): 143 to 360 s each on 16 vCPUs (Intel Xeon)."]}